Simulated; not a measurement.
{"reaction": "MoF6 + Ga(CH3)3 → Mo(CH3)F5 + Ga(CH3)2F", "what": "Exchange of ligands in the gas: F on Mo changes places with CH3 on the Ga of Ga(CH3)3.", "about": "One reaction of two uncharged molecules in the gas. The first is a precursor for atomic layer or chemical vapour deposition, a fragment of one or the product of its earlier exchanges, and the other a co-reactant, etchant, by-product or radical that it may meet. Such reactions run where doses overlap, and are only analogues of those on a surface. The reaction was listed by rule, so the same pair may react faster in another way, and its molecules may never have been made. Each is taken as a monomer, though some, such as BH3 and many of Al's, dimerise. Formulas show which atoms are joined, and no multiple bonds.", "method": {"program": "PySCF 2.15.1, in Gaussian basis sets with density fitting. Elements beyond Kr have scalar-relativistic core potentials, and lighter ones no relativity.", "search": "The learned potential OrbMol-v2 searched each molecule's shapes, conformers and spins. It sought the path from random guesses with the bonds half made, and by drawing the free molecules together, and followed each saddle down on both sides. Isomers of one complex are taken to interconvert freely.", "structures": "The lowest few forms of each molecule and the lowest path's saddles were relaxed in ωB97X-D3(BJ), in def2-TZVP with def2-SVP on C and H. So were that path's intermediates, and the reactants' complex and the deepest one where the potential binds them by over 34 kJ/mol, in one whole spin. That functional also gave the harmonic vibrations (by finite differences), the dipoles, the Mayer bond orders and the Hirshfeld charges, whose free atoms are spherical, spin-restricted Hartree–Fock ones. A structure that is marked as repeated is ωB97X-V's instead, as are its vibrations.", "energies": "Single points on those structures in def2-TZVPD, with no counterpoise correction. ωB97M-V is the main method, and each molecule has the spin that is lowest in it. Open shells are unrestricted, and so is a singlet saddle, pair's complex or molecule with a partly filled d shell, where ωB97X-D3(BJ) finds that lower. Those states were tested for stability only in that functional, from which the others start. The d⁰ molecules of Cr, Ru and Os were tested too, unless a doubt says otherwise, but are taken as open shells only where all four functionals prefer that by 8 kJ/mol or more, since exact exchange favours it. Other singlet molecules are restricted and untested. r²SCAN has no exact exchange, and usually puts barriers too low. Spin–orbit coupling is left out, but for the levels of free O, OH and halogen atoms, which are from separate first-order PBE0 runs in our DFT code.", "CCSD(T)": "On restricted Hartree–Fock orbitals with a frozen core, in def2-TZVPP, plus MP2's change on going to def2-QZVPP. It isn't extrapolated to a complete basis. Transition metals' outer s and p shells, and the d shells of Ga to Br and In to I, are correlated in these valence bases with no counterpoise correction, which overbinds their saddles and complexes (by up to 26 kJ/mol, or 39%, in a few tests in MP2).", "thermal_terms": "Ideal gases at 1 bar, of rigid rotors with unscaled harmonic vibrations, each in one conformer. The entropy of modes under about 100 cm⁻¹ is damped by Grimme's formula. All the methods share these terms.", "rates": "Transition-state theory from the free reactants over each saddle, with Eckart's tunnelling. That is in series with their meeting, as hard spheres 5 Å across, and with the products' parting, by detailed balance with such a meeting (or for a single product, with its falling apart at kT/h). They're forward rates, in the limit of high pressure, with any complex in a steady state. An error of 10 kJ/mol changes one eightfold at 300 °C. The shared entropies' error can be tenfold too, and isn't in the spread."}, "known_errors": ["Against measurements on small molecules, ωB97M-V missed three of our five marks. Its reaction enthalpies are off by 7 kJ/mol on average (8%) in 27 cases with no transition metal, which passed, and by 20 (24%) in 14 with one, which missed. Its 16 rates of abstraction are off threefold on average, which passed. Its 12 other rates are off twentyfold, and their changes between like cases by 106%, which missed. The worst are its only two of transition metals: Ti(NMe2)4 with NH3 is ten million times too slow, for no known reason, and Fe(CO)4 with H2, which changes spin, 20,000 times too fast. Its 20 activation energies are off by 7 kJ/mol (42%), which missed. In that order CCSD(T), which lacks that Ti case, is off by 6%, 16%, elevenfold, eightfold and 21%. Four more cases have no calculated rate. Nearly all the rates are of silanes and germanes, and none is of Mo, W, Ru, Rh or Ir, nor of an exchange between centres, a silylation, an addition to an oxo or a transfer of O.", "In 47 random cases with a rate, most of them small, a separate search from other random starts gave one over ten times higher in 1 (2%), by 300,000 times, and over ten times lower in 2.", "DFT refines only the potential's lowest saddle for a stage, unless that fails. "], "molecules": {"MoF6": {"spin": "singlet", "reacting_bonds": ["Mo–F 1.82 Å, order 0.97"], "charges_e": ["Mo +1.15"], "dipole_D": 0.0, "symmetry_number": 24}, "Ga(CH3)3": {"spin": "singlet", "reacting_bonds": ["Ga–C 1.97 Å, order 1.03"], "charges_e": ["Ga +0.52"], "dipole_D": 0.0, "symmetry_number": 6}, "Mo(CH3)F5": {"spin": "singlet", "reacting_bonds": ["Mo–C 2.11 Å, order 1.10"], "charges_e": ["Mo +1.07"], "dipole_D": 2.47, "symmetry_number": 1}, "Ga(CH3)2F": {"spin": "singlet", "reacting_bonds": ["Ga–F 1.78 Å, order 0.93"], "charges_e": ["Ga +0.59"], "dipole_D": 2.86, "symmetry_number": 2}}, "reaction_enthalpy_at_298_K_kJ_mol": {"ωB97M-V": -9.6, "PW6B95-D3(BJ)": -14.0, "PBE0-D3(BJ)": -4.6, "r²SCAN-D4": 9.5, "CCSD(T)": -13.9, "range": "23.5 kJ/mol, 228% of their mean size", "signs": "differ"}, "of_which_zero_point_kJ_mol": 5.2, "reaction_entropy_at_298_K_J_mol_K": 17.7, "ωB97M-V_reaction_free_energy_at_1_bar_kJ_mol": {"100 °C": -16.4, "200 °C": -18.6, "300 °C": -20.8, "400 °C": -23.1}, "paths": [{"whole_spin": "singlet", "tries": 128, "path": "The lowest found. A lower one may exist.", "stages": [{"repeated": "So it was repeated in ωB97X-V, which gave any structure and vibrations here. ", "saddle_between": "the reactants' complex and the products' complex, by descents on the potential, whose saddle is like this one", "imaginary_mode_cm-1": "113i", "enthalpy_over_the_free_reactants_at_298_K_kJ_mol": {"ωB97M-V": 31.6, "PW6B95-D3(BJ)": 21.2, "PBE0-D3(BJ)": 31.3, "r²SCAN-D4": 17.1, "range": "14.5 kJ/mol, 57% of their mean size", "signs": "agree"}, "of_which_zero_point_kJ_mol": 8.4, "entropy_at_298_K_J_mol_K": -180.7, "parting": ["Mo–F 1.92 Å, order 0.66", "Ga–C 2.07 Å, order 0.71"], "forming": ["Mo–C 2.88 Å, order 0.42", "Ga–F 2.12 Å, order 0.18"], "charge_on_the_first_reactants_atoms_e": 0.01, "structure_Å": "Mo 0.00 0.00 0.00; F -0.45 1.32 -1.18; F -0.43 -1.04 -1.43; F 1.32 1.25 0.63; F -0.96 1.03 1.15; F -1.11 -1.21 0.80; F 1.30 -1.12 0.58; Ga 2.87 1.31 -0.82; C 4.31 0.50 0.23; H 4.02 -0.49 0.61; H 4.58 1.14 1.09; H 5.21 0.37 -0.39; C 2.63 3.15 -1.46; H 2.91 3.88 -0.69; H 3.25 3.34 -2.35; H 1.58 3.33 -1.74; C 1.98 -0.07 -2.09; H 1.95 -1.15 -1.89; H 1.17 0.23 -2.76; H 2.92 0.07 -2.68"}], "lowest_complexes_found": [{"what": "the products' complex", "enthalpy_over_the_free_reactants_at_298_K_kJ_mol": {"ωB97M-V": -124.4, "PW6B95-D3(BJ)": -122.7, "PBE0-D3(BJ)": -102.0, "r²SCAN-D4": -102.7, "range": "22.4 kJ/mol, 20% of their mean size", "signs": "agree"}, "entropy_at_298_K_J_mol_K": -173.8, "parting": ["Mo–F 2.07 Å, order 0.49", "Ga–C 4.36 Å, order 0.00"], "forming": ["Mo–C 2.13 Å, order 1.10", "Ga–F 1.96 Å, order 0.40"], "other_bonds_between_the_two": ["F–Ga 1.99 Å, order 0.35"], "charge_on_the_first_reactants_atoms_e": -0.25}]}], "rates": {"°C": [100, 200, 300, 400], "log10_rate_constant_cm3_per_molecule_and_s": {"ωB97M-V": [-20.3, -19.1, -18.4, -17.8], "PW6B95-D3(BJ)": [-18.8, -18.0, -17.4, -17.0], "PBE0-D3(BJ)": [-20.2, -19.1, -18.3, -17.8], "r²SCAN-D4": [-18.2, -17.5, -17.0, -16.7], "range": [2.1, 1.6, 1.4, 1.1]}, "ωB97M-V_log10_chance_per_collision": [-10.7, -9.6, -8.9, -8.3], "ωB97M-V_limited_at_300_°C_by": "a saddle", "ωB97M-V_tunnelling_factor_at_the_highest_saddle": [1.0, 1.0, 1.0, 1.0]}, "run_times": ["search over shapes, conformers and spins, with the learned potential OrbMol-v2, 4 runs (7 to 13 atoms): 19 to 46 s each on 4 vCPUs (AMD EPYC, Intel Xeon).", "ωB97X-D3(BJ) relaxations and vibrations, and single points in four functionals, in PySCF, 2 runs (7 to 10 atoms): 222 to 453 s each on 8 vCPUs (AMD EPYC, Intel Xeon).", "ωB97X-D3(BJ) relaxations and vibrations, and single points in four functionals, in PySCF, 2 runs (10 to 13 atoms): 203 to 341 s each on 4 vCPUs (AMD EPYC, Intel Xeon).", "search for a reaction's path, with the learned potential OrbMol-v2, 2 runs (20 atoms): 665 to 711 s each on 16 vCPUs (AMD EPYC).", "ωB97X-D3(BJ) saddle search and vibrations, and single points in four functionals, in PySCF (20 atoms): 3,599 s on 16 vCPUs (AMD EPYC).", "ωB97X-V saddle search and vibrations, and single points in four functionals, in PySCF (20 atoms): 2,937 s on 32 vCPUs (AMD EPYC).", "ωB97X-D3(BJ) relaxation of a complex, its vibrations, and single points in four functionals, in PySCF (20 atoms): 2,581 s on 16 vCPUs (AMD EPYC).", "CCSD(T) in a triple-zeta basis, and MP2 in that and a quadruple-zeta one, in PySCF, 2 runs (7 to 10 atoms): 585 to 1,304 s each on 16 vCPUs (AMD EPYC).", "CCSD(T) in a triple-zeta basis, and MP2 in that and a quadruple-zeta one, in PySCF, 2 runs (10 to 13 atoms): 202 to 567 s each on 8 vCPUs (AMD EPYC, Intel Xeon)."]}